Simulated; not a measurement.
{"subject": "Diffusion of Y along the (10-11)[1-210] symmetric tilt boundary of Ru (hcp)", "series": ["Solutes and the host's own atoms diffusing along the (10-11)[1-210] symmetric tilt boundary of Ru (hcp), in which the moving element changes", "Diffusion of Y along grain boundaries of Ru (hcp), in which the boundary changes", "Diffusion of Y along the (10-11)[1-210] symmetric tilt boundary of metals, in which the host changes"], "method": "Plane-wave PAW r²SCAN, at a cutoff of 450 eV, with no spin–orbit coupling, zero-point energy, tunnelling or entropy. The periodic cell has 140 sites and one defect, 8.3 Å from its images. Its size is fixed, as are the atoms at its second boundary, 14.4 Å away. The perfect crystal's cell has 96 sites, and meshes that are about as dense. A learned potential proposed the defect's forms and the hops between them, some of several atoms at once, within about 4.5 Å of the boundary. An optimiser of ours then relaxed on r²SCAN's forces the forms that might be lowest, and the forms and saddles of the lowest routes, aiming at 0.03 eV/Å, on 6 k-points and with a Gaussian smearing of 0.25 eV. Those runs had no spin. It passed by those of the host's hops that the potential, corrected by the case's DFT results, put about 0.3 eV or more under their route's top. Hops in which atoms pass from site to site in a ring round the cell were left out. Each relaxed hop was traced from end to end, in steps that move no atom by more than about 1 Å, so a short one may have no points but its ends and its top. No frequencies were calculated. Each energy is a single point on 29 k-points, with a search for lower electronic states, extrapolated from a smearing of 0.15 eV. There the program solves a few k-points and interpolates to the rest, and the search's trials take a coarser mesh. The other methods are such single points on r²SCAN's deciding structures, on 29 k-points, scaled to their own volume of Ru: PBEsol (360 eV, lengths × 0.9954) and RPBE (360 eV, lengths × 1.0116). Lengths, charges and moments are r²SCAN's. A route is a chain of hops that carries Y on without end, at least partly along the named direction, and its migration barrier is its highest point over that defect's lowest form. A guest and its vacancy or extra atom travel together, within about half the cell's width, so routes on which they part are left out. Each activation energy counts from the lowest state in its own cell, so where the boundary binds the mover it can have a higher one than the crystal and still carry more. An activation energy adds the cost of forming that defect from the lowest state of Y in the same cell, with the host's atoms taken from or given to the perfect crystal.", "known_errors": "In random cases without a gap, a second search, twice as hard and on another potential, changed the easiest direction's value by 0.03 eV on average (2% of the mean value), and by over 0.1 eV in 4 of 32, and the other direction's by 0.02 eV on average (1% of the mean value), and by over 0.1 eV in 3 of 32. In tests, mostly of metals' grain boundaries, a new search in a cell of about twice the area changed the easiest direction's value by 0.15 eV on average (8% of the mean value), and by over 0.1 eV in 7 of 12, and the other direction's by 0.13 eV on average (6% of the mean value), and by over 0.1 eV in 3 of 11. One ordered boundary or interface at 0 K isn't a real one, which is more disordered and has many routes.", "lab_check": "This sort missed its lab check, of activation energies in metals. Differences between guests in one metal were off by 0.41 eV, or 148% of their measured size. Differences between metals' self-diffusion were off by 0.50 eV, or 54% of their measured size. Most guests' measurements are of the triple product, which includes segregation, and were compared with the route's top over the guest in the perfect crystal. The median of three of our higher-energy boundaries stood for a polycrystal. Each was taken in its easiest direction, though a real polycrystal needs the harder ones too.", "clean_boundary": {"method": "r²SCAN", "crystal": "hcp", "disorientation_deg": 57.59, "energy_J_m2": 0.591, "excess_volume_A": 0.06, "work_of_separation_J_m2": 5.73, "roomiest_hole_radius_A": 1.89, "roomiest_hole_radius_in_the_bulk_A": 1.89, "repeat_in_coincidence_cells": 1, "found_by": "A search of 1,969 trials on interatomic potentials, ranked by the learned PET-MAD, varied the grains' slide, the boundary's number of atoms and its repeat, at the crystal's composition. r²SCAN relaxed the lowest candidates, and this is the lowest of those that ended soundly, or the simplest that ties with it."}, "in_the_perfect_crystal": [{"defect": "Y on a site", "searched": {"PET-MAD": {"starts": 5, "forms": 1}, "r²SCAN": {"forms": 1}}, "forms": [{"form": "A", "Y": {"neighbours_A": {"Ru": [2.75, 2.75, 2.75, 2.75, 2.75, 2.75, 2.79, 2.79, 2.79, 2.79, 2.79, 2.79]}, "next_atom_beyond_those_A": 3.77, "Voronoi_volume_A3": 15.0, "from_the_nearest_Ru_site_A": 0.0, "Bader_charge_e": 1.47}, "over_the_lowest_form_eV": {"r²SCAN": 0.0}}], "lowest_form_over_the_lowest_state_of_Y_here_eV": {"r²SCAN": 0.0, "PBEsol": 0.0, "RPBE": 0.0}}, {"defect": "Y in place of Ru, with one Ru vacancy", "searched": {"PET-MAD": {"starts": 40, "forms": 9, "paths": 31}, "r²SCAN": {"forms": 4, "paths": 3, "further_tops_looked_at": 1}}, "forms": [{"form": "A", "Y": {"neighbours_A": {"Ru": [2.54, 2.54, 2.54, 2.54]}, "next_atom_beyond_those_A": 3.01, "Voronoi_volume_A3": 18.3, "from_the_nearest_Ru_site_A": 1.24, "Bader_charge_e": 1.47}, "emptiest_Ru_site_before_it_was_emptied": {"neighbours_A": {"Ru": [2.64, 2.64, 2.64, 2.64, 2.64, 2.64, 2.7, 2.7, 2.7, 2.7, 2.7, 2.7]}, "next_atom_beyond_those_A": 3.78, "Voronoi_volume_A3": 13.5}, "nearest_atom_to_that_site_now_A": 1.4, "Y_to_that_A": 1.4, "over_the_lowest_form_eV": {"r²SCAN": 0.0}}, {"form": "B", "Y": {"neighbours_A": {"Ru": [2.64, 2.64, 2.67, 2.69, 2.76, 2.76, 2.92, 2.93, 2.96, 2.97, 3.16]}, "next_atom_beyond_those_A": 3.44, "Voronoi_volume_A3": 17.1, "from_the_nearest_Ru_site_A": 0.42, "Bader_charge_e": 1.5}, "emptiest_Ru_site_before_it_was_emptied": {"neighbours_A": {"Ru": [2.64, 2.64, 2.64, 2.64, 2.64, 2.64, 2.7, 2.7, 2.7, 2.7, 2.7, 2.7]}, "next_atom_beyond_those_A": 3.78, "Voronoi_volume_A3": 13.5}, "nearest_atom_to_that_site_now_A": 2.29, "Y_to_that_A": 2.29, "over_the_lowest_form_eV": {"r²SCAN": 0.1}}, {"form": "C", "Y": {"neighbours_A": {"Ru": [2.74, 2.74, 2.75, 2.75, 2.75, 2.75, 2.79, 2.79, 2.79, 2.8, 2.8, 2.8]}, "next_atom_beyond_those_A": 3.75, "Voronoi_volume_A3": 15.1, "from_the_nearest_Ru_site_A": 0.02, "Bader_charge_e": 1.47}, "emptiest_Ru_site_before_it_was_emptied": {"neighbours_A": {"Ru": [2.64, 2.64, 2.64, 2.64, 2.64, 2.64, 2.7, 2.7, 2.7, 2.7, 2.7, 2.7]}, "next_atom_beyond_those_A": 3.78, "Voronoi_volume_A3": 13.5}, "nearest_atom_to_that_site_now_A": 2.61, "Y_to_that_A": 4.67, "over_the_lowest_form_eV": {"r²SCAN": 0.8}}], "lowest_form_over_the_lowest_state_of_Y_here_eV": {"r²SCAN": 1.98, "PBEsol": 2.15, "RPBE": 1.87}, "main_hops": [{"hop": 1, "between_forms": ["B", "B"], "atoms_that_move_A": [["Y", 1.87]], "Y_at_the_top": {"neighbours_A": {"Ru": [2.51, 2.54, 2.54, 2.58, 2.97, 2.97, 2.97, 2.97]}, "next_atom_beyond_those_A": 3.5, "Voronoi_volume_A3": 18.2, "Bader_charge_e": 1.48}, "top_over_its_two_ends_eV": {"r²SCAN": [0.36, 0.36]}, "top_over_the_lowest_form_eV": {"r²SCAN": 0.46}}, {"hop": 2, "between_forms": ["B", "C"], "atoms_that_move_A": [["Ru", 2.59]], "Ru_at_the_top": {"neighbours_A": {"Ru": [2.4, 2.44, 2.45, 2.56]}, "next_atom_beyond_those_A": 2.82, "Voronoi_volume_A3": 16.8, "Bader_charge_e": 0.0}, "top_over_its_two_ends_eV": {"r²SCAN": [2.23, 1.53]}, "top_over_the_lowest_form_eV": {"r²SCAN": 2.33}}, {"hop": 3, "between_forms": ["B", "one that isn't listed"], "atoms_that_move_A": [["Ru", 2.56]], "Ru_at_the_top": {"neighbours_A": {"Ru": [2.39, 2.44, 2.44, 2.56, 2.78, 2.78, 2.85, 2.85]}, "next_atom_beyond_those_A": 3.27, "Voronoi_volume_A3": 16.6, "Bader_charge_e": -0.0}, "top_over_the_lowest_form_eV": {"r²SCAN": 2.34}}], "lowest_route_in_any_direction": {"hops_in_a_repeat": 6, "repeat_A": 2.7, "highest_hop": 3, "migration_barrier_eV": {"r²SCAN": 2.34, "PBEsol": 2.44, "RPBE": 2.15}}}, {"defect": "Y as an interstitial, or on a site beside an interstitial Ru atom", "not_calculated": "The learned potential put this defect's forms, and any routes that it found, over 1 eV above another's."}], "at_the_boundary": [{"defect": "Y on a site", "searched": {"PET-MAD": {"starts": 22, "forms": 6}, "r²SCAN": {"forms": 1}}, "forms": [{"form": "A", "Y": {"height_A": 0.0, "neighbours_A": {"Ru": [2.69, 2.7, 2.7, 2.81, 2.81, 2.84, 2.84, 2.84, 2.84, 2.96, 2.96, 2.96, 2.96]}, "next_atom_beyond_those_A": 3.68, "Voronoi_volume_A3": 15.7, "from_the_nearest_Ru_site_A": 0.0, "Bader_charge_e": 1.5}, "over_the_lowest_form_eV": {"r²SCAN": 0.0}}], "lowest_form_over_the_lowest_state_of_Y_here_eV": {"r²SCAN": 0.0, "PBEsol": 0.0, "RPBE": 0.0}}, {"defect": "Y in place of Ru, with one Ru vacancy", "searched": {"PET-MAD": {"starts": 134, "forms": 99, "paths": 402}, "r²SCAN": {"forms": 12, "paths": 11, "further_tops_looked_at": 3}}, "forms": [{"form": "A", "Y": {"height_A": 1.7, "neighbours_A": {"Ru": [2.69, 2.7, 2.77, 2.77, 2.82, 2.84, 2.84, 3.11, 3.11, 3.11, 3.11, 3.27, 3.27]}, "next_atom_beyond_those_A": 3.81, "Voronoi_volume_A3": 18.0, "from_the_nearest_Ru_site_A": 0.61, "Bader_charge_e": 1.57}, "emptiest_Ru_site_before_it_was_emptied": {"height_A": 0.0, "neighbours_A": {"Ru": [2.53, 2.53, 2.61, 2.61, 2.61, 2.61, 2.62, 2.62, 2.62, 2.7, 2.7]}, "next_atom_beyond_those_A": 3.7, "Voronoi_volume_A3": 13.0}, "nearest_atom_to_that_site_now_A": 1.93, "Y_to_that_A": 1.93, "over_the_lowest_form_eV": {"r²SCAN": 0.0}}, {"form": "B", "Y": {"height_A": 1.92, "neighbours_A": {"Ru": [2.62, 2.62, 2.66, 2.66]}, "next_atom_beyond_those_A": 2.94, "Voronoi_volume_A3": 18.5, "from_the_nearest_Ru_site_A": 1.04, "Bader_charge_e": 1.54}, "emptiest_Ru_site_before_it_was_emptied": {"height_A": 2.28, "neighbours_A": {"Ru": [2.53, 2.61, 2.63, 2.63, 2.68, 2.68, 2.68, 2.68, 2.7, 2.7, 2.89, 2.89]}, "next_atom_beyond_those_A": 3.7, "Voronoi_volume_A3": 13.7}, "nearest_atom_to_that_site_now_A": 1.58, "Y_to_that_A": 1.58, "over_the_lowest_form_eV": {"r²SCAN": 0.32}}, {"form": "C", "Y": {"height_A": 2.2, "neighbours_A": {"Ru": [2.6, 2.62, 2.71, 2.72, 2.72, 2.84, 2.93, 3.06, 3.07, 3.14, 3.18, 3.26, 3.34]}, "next_atom_beyond_those_A": 3.85, "Voronoi_volume_A3": 17.5, "from_the_nearest_Ru_site_A": 0.47, "Bader_charge_e": 1.51}, "emptiest_Ru_site_before_it_was_emptied": {"height_A": 2.28, "neighbours_A": {"Ru": [2.53, 2.61, 2.63, 2.63, 2.68, 2.68, 2.68, 2.68, 2.7, 2.7, 2.89, 2.89]}, "next_atom_beyond_those_A": 3.7, "Voronoi_volume_A3": 13.7}, "nearest_atom_to_that_site_now_A": 2.24, "Y_to_that_A": 2.24, "over_the_lowest_form_eV": {"r²SCAN": 0.89}}, {"form": "D", "Y": {"height_A": 2.2, "neighbours_A": {"Ru": [2.52, 2.68, 2.72, 2.78, 2.81, 2.81, 2.9, 2.91, 2.93, 2.96, 3.09]}, "next_atom_beyond_those_A": 3.37, "Voronoi_volume_A3": 17.1, "from_the_nearest_Ru_site_A": 0.28, "Bader_charge_e": 1.5}, "emptiest_Ru_site_before_it_was_emptied": {"height_A": 1.88, "neighbours_A": {"Ru": [2.61, 2.61, 2.61, 2.67, 2.68, 2.68, 2.7, 2.7, 2.72, 2.72, 2.72, 2.72]}, "next_atom_beyond_those_A": 3.76, "Voronoi_volume_A3": 13.6}, "nearest_atom_to_that_site_now_A": 2.41, "Y_to_that_A": 2.41, "over_the_lowest_form_eV": {"r²SCAN": 1.38}}, {"form": "E", "Y": {"height_A": 2.2, "neighbours_A": {"Ru": [2.58, 2.68, 2.73, 2.74, 2.8, 2.81, 2.82, 2.83, 2.84, 2.85, 2.95, 2.95]}, "next_atom_beyond_those_A": 3.63, "Voronoi_volume_A3": 15.4, "from_the_nearest_Ru_site_A": 0.1, "Bader_charge_e": 1.47}, "emptiest_Ru_site_before_it_was_emptied": {"height_A": 0.0, "neighbours_A": {"Ru": [2.53, 2.53, 2.61, 2.61, 2.61, 2.61, 2.62, 2.62, 2.62, 2.7, 2.7]}, "next_atom_beyond_those_A": 3.7, "Voronoi_volume_A3": 13.0}, "nearest_atom_to_that_site_now_A": 2.37, "Y_to_that_A": 3.66, "over_the_lowest_form_eV": {"r²SCAN": 1.42}}, {"form": "F", "Y": {"height_A": 2.18, "neighbours_A": {"Ru": [2.57, 2.71, 2.75, 2.79, 2.82, 2.84, 2.85, 2.88, 2.9, 2.9, 2.97, 3.03]}, "next_atom_beyond_those_A": 3.53, "Voronoi_volume_A3": 15.9, "from_the_nearest_Ru_site_A": 0.15, "Bader_charge_e": 1.51}, "emptiest_Ru_site_before_it_was_emptied": {"height_A": 2.28, "neighbours_A": {"Ru": [2.53, 2.61, 2.63, 2.63, 2.68, 2.68, 2.68, 2.68, 2.7, 2.7, 2.89, 2.89]}, "next_atom_beyond_those_A": 3.7, "Voronoi_volume_A3": 13.7}, "nearest_atom_to_that_site_now_A": 2.36, "Y_to_that_A": 5.01, "over_the_lowest_form_eV": {"r²SCAN": 1.45}}], "lowest_form_over_the_lowest_state_of_Y_here_eV": {"r²SCAN": 0.98, "PBEsol": 1.17, "RPBE": 0.95}, "main_hops": [{"hop": 1, "between_forms": ["C", "C"], "atoms_that_move_A": [["Y", 1.78]], "Y_at_the_top": {"height_A": 2.15, "neighbours_A": {"Ru": [2.54, 2.64, 2.64, 2.69, 2.82, 2.83, 2.9, 2.91]}, "next_atom_beyond_those_A": 3.49, "Voronoi_volume_A3": 18.5, "Bader_charge_e": 1.52}, "top_over_its_two_ends_eV": {"r²SCAN": [0.36, 0.36]}, "top_over_the_lowest_form_eV": {"r²SCAN": 1.26}}, {"hop": 2, "between_forms": ["E", "C"], "atoms_that_move_A": [["Ru", 2.28]], "Ru_at_the_top": {"height_A": 1.06, "neighbours_A": {"Ru": [2.49, 2.49, 2.58, 2.65, 2.73, 2.8, 2.94, 3.04], "Y": [2.97]}, "next_atom_beyond_those_A": 3.3, "Voronoi_volume_A3": 17.0, "Bader_charge_e": -0.05, "moment_muB": 0.63}, "top_over_its_two_ends_eV": {"r²SCAN": [1.07, 1.6]}, "top_over_the_lowest_form_eV": {"r²SCAN": 2.5}}, {"hop": 3, "between_forms": ["B", "F"], "atoms_that_move_A": [["Ru", 2.38], ["Y", 1.5]], "Y_at_the_top": {"height_A": 2.06, "neighbours_A": {"Ru": [2.68, 2.69, 2.71, 2.75, 2.86, 2.9, 2.91, 3.07, 3.08, 3.1, 3.23, 3.26]}, "next_atom_beyond_those_A": 3.38, "Voronoi_volume_A3": 17.6, "Bader_charge_e": 1.56}, "top_over_its_two_ends_eV": {"r²SCAN": [2.3, 1.18]}, "top_over_the_lowest_form_eV": {"r²SCAN": 2.63}}, {"hop": 4, "between_forms": ["C", "one that isn't listed"], "atoms_that_move_A": [["Ru", 2.64]], "Ru_at_the_top": {"height_A": 2.26, "neighbours_A": {"Ru": [2.4, 2.41, 2.47, 2.53]}, "next_atom_beyond_those_A": 2.83, "Voronoi_volume_A3": 16.9, "Bader_charge_e": -0.04}, "top_over_the_lowest_form_eV": {"r²SCAN": 3.2}}, {"hop": 5, "between_forms": ["D", "E"], "atoms_that_move_A": [["Ru", 2.46]], "Ru_at_the_top": {"height_A": 0.83, "neighbours_A": {"Ru": [2.39, 2.42, 2.48, 2.56]}, "next_atom_beyond_those_A": 2.82, "Voronoi_volume_A3": 17.0, "Bader_charge_e": -0.04}, "top_over_its_two_ends_eV": {"r²SCAN": [1.85, 1.8]}, "top_over_the_lowest_form_eV": {"r²SCAN": 3.23}}], "lowest_route_along_[1-210]": {"hops_in_a_repeat": 5, "repeat_A": {"[1-210]": 2.7, "[10-1-2]": 0.0}, "highest_hop": 2, "migration_barrier_eV": {"r²SCAN": 2.5, "PBEsol": 2.54, "RPBE": 2.31}}, "lowest_route_along_[10-1-2]": {"hops_in_a_repeat": 12, "repeat_A": {"[1-210]": 1.35, "[10-1-2]": 4.86}, "highest_hop": 5, "migration_barrier_eV": {"r²SCAN": 3.23, "PBEsol": 3.29, "RPBE": 2.98}}}, {"defect": "Y as an interstitial, or on a site beside an interstitial Ru atom", "not_calculated": "The learned potential put this defect's forms, and any routes that it found, over 1 eV above another's."}], "result": {"in the perfect crystal": {"carried_in_r²SCAN_by": "Y in place of Ru, with one Ru vacancy", "activation_energy_eV": {"r²SCAN": 4.32, "PBEsol": 4.59, "RPBE": 4.02}}, "along [1-210]": {"carried_in_r²SCAN_by": "Y in place of Ru, with one Ru vacancy", "activation_energy_eV": {"r²SCAN": 3.48, "PBEsol": 3.71, "RPBE": 3.26}}, "along [10-1-2]": {"carried_in_r²SCAN_by": "Y in place of Ru, with one Ru vacancy", "activation_energy_eV": {"r²SCAN": 4.21, "PBEsol": 4.47, "RPBE": 3.93}}, "segregation_energy_eV_negative_if_bound": {"r²SCAN": -0.77, "PBEsol": -0.79, "RPBE": -0.73}, "easiest_top_over_the_lowest_state_in_the_perfect_crystal_eV": {"r²SCAN": 2.71, "PBEsol": 2.92, "RPBE": 2.53}, "easiest_direction_less_the_perfect_crystal_eV": {"r²SCAN": -0.84, "PBEsol": -0.89, "RPBE": -0.76}, "agreement": "The methods agree on the sign. In r²SCAN, PBEsol and RPBE the activation energy is lower along the boundary. They span 0.13 eV, or 15% of the largest.", "with_the_segregation_energy_counted": {"about": "That difference plus the segregation energy is the change in the activation energy of the flux of Y, while it's dilute and in equilibrium with the perfect crystal. A strongly bound one soon fills its sites, and then gains less.", "easiest_direction_less_the_perfect_crystal_eV": {"r²SCAN": -1.61, "PBEsol": -1.68, "RPBE": -1.49}, "agreement": "The methods agree on the sign. In r²SCAN, PBEsol and RPBE that flux has a lower activation energy along the boundary. They span 0.19 eV, or 11% of the largest."}, "log10_rates": {"about": "The common logarithm of (kT/h) exp(−E/kT), per second, with that activation energy as E. The prefactor is assumed, and entropies and correlation are left out, so it may be off by a few powers of ten.", "at_100_C": {"easiest direction": {"r²SCAN": -34.1, "PBEsol": -37.2, "RPBE": -31.1, "spread": 6.1}, "perfect crystal": {"r²SCAN": -45.5, "PBEsol": -49.1, "RPBE": -41.4, "spread": 7.7}}, "at_400_C": {"easiest direction": {"r²SCAN": -12.9, "PBEsol": -14.6, "RPBE": -11.3, "spread": 3.3}, "perfect crystal": {"r²SCAN": -19.2, "PBEsol": -21.2, "RPBE": -17.0, "spread": 4.2}}}}, "structures": {"of": "Y in place of Ru, with one Ru vacancy, at the boundary, relaxed in r²SCAN", "cell_A": [[6.7603, -4.8633, 0.0], [6.7603, 4.8633, 0.0], [0.0, 0.0, 28.8611]], "boundary_at_z_A": 14.43, "symbols": "Ru Ru Ru Ru Ru Ru Ru Ru Ru Ru Ru Ru Ru Ru Ru Ru Ru Ru Ru Ru Ru Ru Ru Ru Ru Ru Ru Ru Ru Ru Ru Ru Ru Ru Ru Ru Ru Ru Ru Ru Ru Ru Ru Ru Ru Ru Ru Ru Ru Ru Ru Ru Ru Ru Ru Ru Ru Ru Ru Ru Ru Ru Ru Ru Ru Ru Ru Ru Ru Ru Ru Ru Ru Ru Ru Ru Ru Ru Ru Ru Ru Ru Ru Ru Ru Ru Ru Ru Ru Ru Ru Ru Ru Ru Ru Ru Ru Ru Ru Ru Ru Ru Ru Ru Ru Ru Ru Ru Ru Ru Ru Ru Ru Ru Ru Ru Ru Ru Ru Ru Ru Ru Ru Ru Ru Ru Ru Ru Ru Ru Ru Ru Ru Ru Ru Ru Ru Ru Y", "lowest_form_A": [[2.03, 2.2, 0.0], [0.68, 4.43, 0.0], [0.68, 0.77, 1.88], [0.68, 0.77, 26.98], [4.73, 2.2, 0.0], [3.38, 4.43, 0.0], [3.38, 0.77, 1.88], [3.38, 0.77, 26.98], [7.44, 2.2, 0.0], [6.08, 4.43, 0.0], [6.08, 0.77, 1.88], [6.08, 0.77, 26.98], [10.14, 2.2, 0.0], [8.79, 4.43, 0.0], [8.79, 0.77, 1.88], [8.79, 0.77, 26.98], [12.84, 2.2, 0.0], [11.49, 4.43, 0.0], [11.49, 0.77, 1.88], [11.49, 0.77, 26.98], [0.67, 3.34, 2.28], [2.03, 1.84, 3.97], [-0.68, 4.46, 4.3], [0.68, 2.96, 6.02], [2.03, 0.73, 6.36], [-0.68, 4.09, 8.06], [0.67, 1.85, 8.43], [2.03, 0.35, 10.12], [-0.68, 2.97, 10.46], [0.67, 4.16, 12.56], [-0.73, 2.77, 14.64], [0.67, 4.15, 16.34], [0.67, 1.55, 16.61], [-0.67, 3.02, 18.4], [2.02, 0.41, 18.73], [0.67, 1.89, 20.44], [-0.68, 4.14, 20.79], [2.03, 0.76, 22.5], [0.67, 3.0, 22.84], [-0.68, 4.49, 24.56], [2.03, 1.87, 24.89], [0.68, 3.35, 26.58], [3.38, 3.34, 2.28], [4.73, 1.85, 3.98], [2.03, 4.46, 4.3], [3.38, 2.97, 6.02], [4.73, 0.73, 6.36], [2.02, 4.09, 8.06], [3.38, 1.85, 8.41], [4.73, 0.36, 10.13], [2.02, 2.97, 10.46], [3.45, 1.47, 12.14], [3.35, 4.04, 12.56], [2.07, 2.77, 14.64], [3.33, 0.43, 14.41], [3.4, 4.16, 16.36], [3.36, 1.53, 16.7], [2.02, 3.02, 18.4], [4.74, 0.41, 18.74], [3.38, 1.89, 20.44], [2.03, 4.14, 20.79], [4.73, 0.76, 22.5], [3.38, 3.0, 22.84], [2.03, 4.49, 24.56], [4.73, 1.87, 24.89], [3.38, 3.35, 26.58], [6.08, 3.34, 2.28], [7.44, 1.85, 3.98], [4.73, 4.46, 4.3], [6.08, 2.97, 6.01], [7.43, 0.72, 6.37], [4.73, 4.1, 8.08], [6.08, 1.84, 8.41], [7.43, 0.32, 10.14], [4.75, 2.97, 10.45], [6.09, 1.43, 12.12], [6.01, 3.92, 12.54], [4.7, 2.68, 14.48], [6.05, 0.47, 14.44], [6.1, 4.14, 16.32], [6.08, 1.56, 16.72], [4.74, 3.04, 18.39], [7.43, 0.41, 18.74], [6.08, 1.9, 20.46], [4.73, 4.14, 20.79], [7.43, 0.76, 22.5], [6.08, 3.0, 22.85], [4.73, 4.48, 24.57], [7.44, 1.87, 24.88], [6.08, 3.35, 26.58], [8.79, 3.34, 2.28], [10.14, 1.85, 3.98], [7.44, 4.46, 4.3], [8.79, 2.97, 6.01], [10.14, 0.73, 6.36], [7.44, 4.08, 8.07], [8.79, 1.84, 8.41], [10.14, 0.36, 10.13], [7.43, 3.0, 10.46], [8.78, 1.43, 12.12], [8.85, 3.92, 12.54], [7.43, 2.71, 14.42], [8.81, 0.47, 14.44], [8.77, 4.14, 16.32], [8.78, 1.56, 16.72], [7.43, 3.02, 18.42], [10.13, 0.41, 18.74], [8.78, 1.9, 20.46], [7.43, 4.14, 20.8], [10.14, 0.76, 22.5], [8.79, 3.0, 22.85], [7.44, 4.49, 24.57], [10.14, 1.87, 24.89], [8.79, 3.35, 26.58], [11.49, 3.34, 2.28], [12.84, 1.84, 3.97], [10.14, 4.46, 4.3], [11.49, 2.97, 6.02], [12.84, 0.73, 6.36], [10.14, 4.1, 8.08], [11.49, 1.85, 8.41], [12.84, 0.35, 10.12], [10.12, 2.97, 10.46], [11.42, 1.47, 12.14], [11.52, 4.04, 12.56], [10.16, 2.68, 14.48], [11.54, 0.43, 14.41], [11.47, 4.16, 16.36], [11.5, 1.53, 16.7], [10.12, 3.04, 18.39], [12.85, 0.41, 18.73], [11.49, 1.89, 20.44], [10.14, 4.14, 20.79], [12.84, 0.76, 22.5], [11.49, 3.0, 22.84], [10.14, 4.48, 24.57], [12.84, 1.87, 24.89], [11.49, 3.35, 26.58], [0.67, 1.34, 12.73]], "top_of_the_easiest_route_A": [[2.03, 2.2, 0.0], [0.68, 4.43, 0.0], [0.68, 0.77, 1.88], [0.68, 0.77, 26.98], [4.73, 2.2, 0.0], [3.38, 4.43, 0.0], [3.38, 0.77, 1.88], [3.38, 0.77, 26.98], [7.44, 2.2, 0.0], [6.08, 4.43, 0.0], [6.08, 0.77, 1.88], [6.08, 0.77, 26.98], [10.14, 2.2, 0.0], [8.79, 4.43, 0.0], [8.79, 0.77, 1.88], [8.79, 0.77, 26.98], [12.84, 2.2, 0.0], [11.49, 4.43, 0.0], [11.49, 0.77, 1.88], [11.49, 0.77, 26.98], [0.67, 3.34, 2.27], [2.02, 1.85, 3.96], [-0.68, 4.46, 4.29], [0.67, 2.97, 6.01], [2.02, 0.74, 6.35], [-0.7, 4.11, 8.06], [0.66, 1.85, 8.42], [2.05, 0.3, 10.04], [-0.72, 3.0, 10.41], [0.66, 4.22, 12.56], [-0.66, 2.69, 14.6], [0.77, 0.38, 14.49], [0.67, 4.15, 16.37], [0.7, 1.53, 16.74], [-0.69, 3.04, 18.4], [2.05, 0.4, 18.76], [0.68, 1.89, 20.46], [-0.67, 4.13, 20.8], [2.03, 0.76, 22.51], [0.68, 3.0, 22.85], [-0.67, 4.48, 24.57], [2.03, 1.86, 24.89], [0.68, 3.34, 26.59], [3.38, 3.34, 2.27], [4.73, 1.85, 3.97], [2.02, 4.46, 4.29], [3.38, 2.97, 6.0], [4.73, 0.74, 6.34], [2.01, 4.11, 8.02], [3.37, 1.85, 8.39], [4.7, 0.36, 10.13], [2.07, 3.04, 10.32], [3.54, 0.96, 13.37], [3.33, 3.79, 12.61], [2.06, 2.74, 14.67], [3.41, 4.15, 16.38], [3.39, 1.52, 16.62], [2.05, 3.0, 18.41], [4.74, 0.4, 18.75], [3.39, 1.88, 20.46], [2.04, 4.13, 20.81], [4.74, 0.76, 22.51], [3.38, 3.0, 22.85], [2.03, 4.48, 24.57], [4.74, 1.86, 24.89], [3.38, 3.35, 26.59], [6.08, 3.34, 2.27], [7.43, 1.85, 3.97], [4.73, 4.47, 4.29], [6.08, 2.97, 6.0], [7.42, 0.73, 6.36], [4.72, 4.1, 8.07], [6.07, 1.85, 8.41], [7.41, 0.36, 10.14], [4.69, 2.96, 10.49], [6.0, 1.46, 12.15], [6.06, 3.98, 12.58], [4.73, 2.77, 14.6], [6.0, 0.42, 14.43], [6.12, 4.15, 16.38], [6.09, 1.53, 16.73], [4.73, 3.0, 18.41], [7.45, 0.4, 18.75], [6.09, 1.89, 20.46], [4.74, 4.13, 20.8], [7.44, 0.76, 22.51], [6.09, 3.0, 22.86], [4.74, 4.48, 24.57], [7.44, 1.86, 24.89], [6.09, 3.35, 26.59], [8.78, 3.34, 2.27], [10.14, 1.85, 3.97], [7.43, 4.46, 4.29], [8.78, 2.97, 6.0], [10.14, 0.72, 6.35], [7.43, 4.08, 8.09], [8.78, 1.84, 8.41], [10.15, 0.36, 10.14], [7.44, 2.98, 10.49], [8.81, 1.43, 12.13], [8.79, 3.9, 12.57], [7.44, 2.65, 14.46], [8.81, 0.43, 14.44], [8.8, 4.11, 16.37], [8.8, 1.53, 16.74], [7.46, 3.04, 18.41], [10.15, 0.4, 18.76], [8.8, 1.89, 20.47], [7.44, 4.13, 20.8], [10.15, 0.76, 22.51], [8.79, 3.0, 22.86], [7.44, 4.48, 24.57], [10.14, 1.86, 24.89], [8.79, 3.35, 26.59], [11.49, 3.34, 2.27], [12.84, 1.84, 3.97], [10.13, 4.46, 4.29], [11.49, 2.98, 6.0], [12.84, 0.73, 6.35], [10.14, 4.09, 8.05], [11.49, 1.85, 8.4], [12.8, 0.31, 10.08], [10.13, 2.97, 10.45], [11.42, 1.39, 12.13], [11.6, 3.87, 12.54], [10.17, 2.69, 14.45], [11.53, 0.44, 14.42], [11.48, 4.12, 16.35], [11.5, 1.53, 16.72], [10.15, 3.02, 18.43], [12.84, 0.4, 18.76], [11.5, 1.89, 20.47], [10.15, 4.13, 20.81], [12.85, 0.76, 22.51], [11.5, 3.0, 22.86], [10.14, 4.48, 24.57], [12.85, 1.86, 24.89], [11.49, 3.35, 26.59], [0.87, 1.56, 12.2]]}, "run_times": ["search for forms and paths on the learned potential PET-MAD, 14 runs (95 to 140 atoms): 2 to 3,681 s each on 8 vCPUs (AMD EPYC, Intel Xeon).", "search for forms and paths on the learned potential PET-MAD, 2 runs (139 to 141 atoms): 1,533 to 8,028 s each on 16 vCPUs (AMD EPYC).", "force constants on the learned potential PET-MAD, from which DFT's optimiser starts, 9 runs (139 to 140 atoms): 40 to 171 s each on 8 vCPUs (AMD EPYC, Intel Xeon).", "r²SCAN relaxations of forms, paths and saddles in the DFT code, 10 runs (139 to 140 atoms): 14 to 130 s each on one H100.", "r²SCAN single point, with a search for lower electronic states, in the DFT code, 12 runs (139 to 140 atoms): 47 to 66 s each on one H100.", "PBEsol stresses of the perfect crystal, for its lattice, in the DFT code (2 atoms): 13 s on 16 vCPUs (AMD EPYC).", "PBEsol single point, with a search for lower electronic states, in the DFT code, 5 runs (139 to 140 atoms): 25 to 29 s each on one H100.", "RPBE stresses of the perfect crystal, for its lattice, in the DFT code (2 atoms): 13 s on 16 vCPUs (AMD EPYC).", "RPBE single point, with a search for lower electronic states, in the DFT code, 5 runs (139 to 140 atoms): 26 to 36 s each on one H100.", "r²SCAN single point, with a search for lower electronic states, in the DFT code (140 atoms): 725 s on 16 vCPUs (AMD EPYC).", "PBEsol single point, with a search for lower electronic states, in the DFT code (140 atoms): 348 s on 16 vCPUs (AMD EPYC).", "RPBE single point, with a search for lower electronic states, in the DFT code (140 atoms): 343 s on 16 vCPUs (AMD EPYC).", "r²SCAN relaxations of forms, paths and saddles in the DFT code, 8 runs (95 to 96 atoms): 295 to 1,191 s each on 8 vCPUs (AMD EPYC 9755).", "r²SCAN single point, with a search for lower electronic states, in the DFT code, 8 runs (95 to 96 atoms): 676 to 1,655 s each on 8 vCPUs (AMD EPYC, AMD EPYC 9755).", "PBEsol single point, with a search for lower electronic states, in the DFT code, 5 runs (95 to 96 atoms): 238 to 641 s each on 8 vCPUs (AMD EPYC, AMD EPYC 9755).", "RPBE single point, with a search for lower electronic states, in the DFT code, 5 runs (95 to 96 atoms): 251 to 629 s each on 8 vCPUs (AMD EPYC, AMD EPYC 9755)."]}